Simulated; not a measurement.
{"formula": "Cs3PO3S", "space_group": "P2_1/m", "property": "orbital make-up of the electronic states", "method": {"name": "r²SCAN, with Löwdin's projections of the states", "program": "our DFT code", "known_error": "In our tests on 61 crystals, our DFT code and VASP agreed within 0.05 eV on a centre and 1 point on a share nine times in ten, but another choice of orbitals often changes a share by 10 to 60% of itself, and typically moves a centre by 0.1 eV, or by 0.3 for an early metal's d and 0.7 for a metal's p."}, "notes": ["Our DFT code projects the states on free atoms' orbitals, made orthogonal by Löwdin's method, and our own script averages over energy, so counts and shares are approximate.", "A shell's centre is the mean energy of the middle 80% of its filled states, over all its element's atoms, and its marks are the means around their 10% and 90% points. Its count includes its share of the bonds, so a formally empty shell has one too.", "Energies are from the valence-band top, and states are counted down to −12 eV, or −17 for Cs 5p. A shell may have gaps between its marks, so its centre is a mean and needn't be a level. Weight in a distant band can pull a mark far out, and the centre too.", "The shares of the highest filled and the lowest empty state are means over any states that are degenerate with them. Those within 0.3 eV can differ, since a flatter band nearby can outweigh that state.", "The empty d shell of Cs isn't projected on, so the other atoms' shares take in part of that weight.", "These states are calculated without spin–orbit coupling, which would split Cs 5p.", "The remaining notes are on the crystal's structure and ground state.", "The gap in r²SCAN is typically 20 to 30% too narrow, by our tests."], "caution": "Some of these results are doubtful; see the notes after them.", "values": {"filled_shells": {"Cs 5p": {"electrons_per_atom": 5.9, "centre_eV": -7.53, "lower_mark_eV": -8.2, "upper_mark_eV": -6.7}, "P 3p": {"electrons_per_atom": 1.5, "centre_eV": -5.61, "lower_mark_eV": -11.8, "upper_mark_eV": -3.7}, "O 2p": {"electrons_per_atom": 5.1, "centre_eV": -2.54, "lower_mark_eV": -5.7, "upper_mark_eV": -0.6}, "S 3p": {"electrons_per_atom": 5.0, "centre_eV": -0.85, "lower_mark_eV": -4.2, "upper_mark_eV": -0.1}}, "shares_within_0.3_eV_of_the_valence_band_top_percent": {"S 3p": 73, "O 2p": 22, "the rest": 5}, "shares_within_0.3_eV_of_the_conduction_band_bottom_percent": {"S 3p": 4, "O 2p": 3, "P 3p": 3, "the rest": 90}, "shares_of_the_highest_filled_state_percent": {"S 3p": 76, "O 2p": 21, "the rest": 3}, "shares_of_the_lowest_empty_state_percent": {"S 3p": 1, "the rest": 99}}, "structure": {"cell": {"a": 6.788, "b": 6.281, "c": 9.423, "beta": 98.58}, "sites": [["Cs", "2e", 0.1808, 0.25, 0.027], ["Cs", "2e", 0.2465, 0.25, 0.5065], ["Cs", "2e", 0.712, 0.25, 0.241], ["P", "2e", 0.8213, 0.25, 0.7081], ["O", "2e", 0.7163, 0.25, 0.5522], ["O", "4f", 0.0515, 0.5485, 0.2578], ["S", "2e", 0.6015, 0.25, 0.8449]], "relaxed_in": "r²SCAN", "starting_structure": "a guess, made by putting other elements into another crystal's structure, and relaxing or resizing it with learned potentials"}, "ground_state": {"method": "r²SCAN", "program": "our DFT code", "energy_above_hull_meV_per_atom": 0, "magnetic_order": "none"}, "notes_on_the_results": {"notes": ["What a shell has below the lowest energy that is counted, as in the 2s bands of N, O and F, is left out, so its count can be short. That limit may run through a band here, so the marks and centres of P 3p may depend on it.", "The highest energy at which Cs 5p holds most of the states is −7.00 eV, and the next band begins 0.25 eV above that.", "The rest of the states lies in shells that aren't named, such as most elements' outer s, or in no orbital, as between the atoms. At the conduction-band bottom it is so large that the named shells are a poor description. Most metals' empty p shells aren't projected on, so their neighbours' counts and shares take in part of that weight."]}, "run_times": {"this_property": ["Our DFT code, r²SCAN single point with density of states (16 atoms, 48 k-points, 486-point k-mesh for the density of states): 24 s on 16 vCPUs (AMD EPYC)."]}}